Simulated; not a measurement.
{"material": "amorphous La₄₀Si₃₆Al₂₄ oxide", "family": "silicate, aluminate and oxynitride glasses", "design": {"Al": 24, "Mg": 0, "Sr": 0, "La": 40, "Y": 0, "Sc": 0, "Ta": 0, "Ti": 0, "nitrogen": 0}, "nominal_atomic_percent": {"La": 14.93, "Si": 13.43, "Al": 8.96, "O": 62.69}, "method": "One small cell of this glass, which a learned potential quenched from the melt. r²SCAN in the DFT code relaxed the atoms without spin, in a cell whose volume the potential had set, and HSE06 was run on the result. A gap lies between a cell's highest filled and lowest empty levels at Γ, so tail and defect states count. The formation energy is from the elements' crystals and O₂ and N₂ molecules, with no correction. The quench is many orders of magnitude faster than any real melt's, and the glass has no hydrogen or pores, so a deposited film may be denser or lighter. This composition may crystallise or unmix when it is really melted.", "check_against_measurements": "None of these values has been checked against measurements.", "atoms_in_the_cell": {"Al": 8, "La": 12, "O": 50, "Si": 10}, "shows_crystalline_order": false, "formation_energy_ev_per_atom": -3.334, "r2scan_gap_ev": 4.371, "hse06_gap_ev": 5.452, "relaxation": {"converged": true, "steps": 8, "energy_change_ev": -0.122, "largest_force_left_ev_per_angstrom": 0.024}, "structure_from_the_learned_potential": {"cubic_cell_side_angstrom": 10.462, "positions_angstrom": {"Al": [[4.606, 8.831, 9.091], [4.804, 0.408, 4.238], [7.597, 10.048, 5.264], [1.679, 0.405, 3.777], [8.576, 7.188, 6.367], [5.101, 2.464, 1.866], [7.451, 2.2, 3.72], [3.173, 8.225, 3.973]], "La": [[10.033, 5.037, 8.891], [3.567, 3.372, 7.233], [9.549, 4.63, 2.861], [2.007, 10.022, 7.034], [6.599, 8.125, 2.324], [3.471, 5.198, 3.071], [5.371, 7.55, 6.058], [10.288, 2.468, 6.263], [6.976, 2.794, 8.792], [9.366, 0.42, 1.8], [8.991, 9.364, 8.674], [1.465, 6.039, 5.912]], "O": [[4.718, 7.392, 3.595], [3.294, 10.041, 3.587], [1.331, 7.007, 8.356], [2.074, 6.938, 3.587], [3.394, 2.632, 2.013], [8.445, 3.995, 7.1], [5.684, 1.736, 3.393], [9.042, 6.944, 8.001], [7.522, 5.931, 2.159], [1.009, 7.972, 0.422], [9.834, 2.567, 8.812], [1.596, 1.209, 5.293], [4.962, 9.576, 7.552], [1.39, 4.14, 2.308], [5.922, 3.948, 6.746], [4.523, 4.514, 9.12], [8.445, 2.511, 2.292], [7.472, 4.414, 10.344], [0.527, 9.528, 3.65], [4.985, 1.664, 8.22], [9.957, 5.846, 0.592], [10.253, 10.263, 7.117], [7.645, 8.66, 6.418], [4.353, 1.014, 5.836], [7.059, 10.354, 1.751], [3.087, 8.232, 5.751], [9.969, 7.445, 5.276], [1.347, 2.657, 0.147], [3.116, 6.508, 10.331], [10.024, 7.272, 2.66], [5.574, 1.638, 0.438], [7.348, 6.046, 5.774], [8.417, 1.002, 4.546], [8.43, 8.959, 3.817], [1.133, 1.418, 2.452], [0.035, 0.386, 10.133], [4.953, 7.156, 8.572], [5.624, 4.12, 1.898], [1.29, 4.223, 7.386], [7.522, 3.724, 4.57], [5.974, 9.615, 4.55], [6.939, 0.715, 6.673], [8.9, 8.463, 0.631], [1.777, 1.531, 8.28], [3.456, 4.936, 5.321], [0.015, 4.405, 4.912], [2.874, 8.931, 9.28], [7.519, 0.495, 9.667], [5.488, 9.362, 0.017], [5.602, 6.249, 0.476]], "Si": [[7.278, 4.404, 6.023], [5.386, 0.63, 7.064], [10.056, 7.387, 1.013], [1.812, 2.712, 1.7], [6.377, 0.24, 0.322], [6.653, 5.097, 1.078], [2.032, 7.574, 9.676], [9.926, 8.329, 3.903], [4.551, 6.0, 9.678], [0.637, 1.728, 9.435]]}}, "structure_relaxed_by_dft": {"cubic_cell_side_angstrom": 10.462, "positions_angstrom": {"Al": [[4.624, 8.838, 9.095], [4.793, 0.409, 4.248], [7.584, 10.037, 5.256], [1.668, 0.396, 3.771], [8.575, 7.172, 6.322], [5.07, 2.458, 1.857], [7.452, 2.179, 3.696], [3.185, 8.228, 3.962]], "La": [[10.046, 5.046, 8.904], [3.568, 3.381, 7.228], [9.528, 4.641, 2.883], [1.997, 10.01, 7.078], [6.615, 8.11, 2.289], [3.44, 5.209, 3.062], [5.351, 7.523, 6.039], [10.326, 2.503, 6.264], [7.02, 2.803, 8.779], [9.364, 0.414, 1.751], [8.944, 9.338, 8.644], [1.46, 6.068, 5.928]], "O": [[4.724, 7.391, 3.578], [3.296, 10.052, 3.576], [1.328, 7.083, 8.412], [2.09, 6.944, 3.578], [3.366, 2.61, 2.0], [8.447, 3.999, 7.095], [5.665, 1.731, 3.385], [9.071, 6.903, 7.937], [7.487, 5.914, 2.173], [1.021, 8.018, 0.482], [9.805, 2.563, 8.796], [1.599, 1.175, 5.298], [4.967, 9.576, 7.552], [1.361, 4.115, 2.311], [5.923, 3.969, 6.722], [4.497, 4.528, 9.128], [8.463, 2.509, 2.285], [7.488, 4.408, 10.36], [0.508, 9.53, 3.646], [5.023, 1.661, 8.23], [9.984, 5.861, 0.594], [10.248, 10.194, 7.128], [7.625, 8.631, 6.405], [4.371, 1.013, 5.848], [7.035, 10.364, 1.797], [3.111, 8.245, 5.734], [9.986, 7.491, 5.278], [1.288, 2.657, 0.143], [3.111, 6.516, 10.365], [10.035, 7.261, 2.678], [5.551, 1.613, 0.45], [7.366, 6.029, 5.711], [8.396, 0.971, 4.515], [8.409, 8.933, 3.809], [1.107, 1.41, 2.449], [0.043, 0.36, 10.081], [4.925, 7.159, 8.58], [5.617, 4.102, 1.889], [1.318, 4.248, 7.384], [7.565, 3.692, 4.57], [5.952, 9.606, 4.555], [6.962, 0.686, 6.694], [8.899, 8.449, 0.653], [1.734, 1.576, 8.239], [3.456, 4.994, 5.346], [0.018, 4.434, 4.913], [2.905, 8.963, 9.345], [7.592, 0.55, 9.759], [5.583, 9.347, 10.444], [5.603, 6.241, 0.473]], "Si": [[7.292, 4.396, 6.005], [5.401, 0.627, 7.071], [10.072, 7.394, 1.034], [1.783, 2.699, 1.69], [6.406, 0.255, 0.35], [6.643, 5.08, 1.077], [2.044, 7.622, 9.738], [9.911, 8.333, 3.896], [4.531, 6.004, 9.69], [0.61, 1.722, 9.411]]}}, "run_times": ["a learned potential's quench at 7 K/ps in LAMMPS, 4 melts to a run, 4 runs (402 atoms): 3,388 to 3,438 s each on 4 vCPUs (AMD EPYC).", "a learned potential's quench of 6 small cells in LAMMPS (78 atoms): 215 s on 4 vCPUs (AMD EPYC).", "r²SCAN relaxation, 6 runs (78 to 83 atoms): 33 to 167 s each on 16 vCPUs (AMD EPYC, Intel Xeon).", "r²SCAN single point, 6 runs (78 to 83 atoms): 6 to 22 s each on 16 vCPUs (AMD EPYC, Intel Xeon).", "HSE06 single point, 6 runs (78 to 83 atoms): 22 to 54 s each on 16 vCPUs (AMD EPYC, Intel Xeon)."]}